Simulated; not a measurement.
{"series": "Sb clusters on bare rutile TiO₂(110)", "what_changes": "the number of atoms", "about": "These values are gathered from the members' own records, and the series may have further members that aren't given here. A pair of members is compared in the methods that have both. The methods disagree on it if two put it in opposite orders, each by more than any stated margin, and it's otherwise too close to tell if one is within that margin. Signs are counted likewise. A percentage is null where the mean size is within the margin. Agreement between methods doesn't show that they're right.", "quantities": [{"quantity": "heaped less flat, for the whole cluster (positive if flat is lower), in eV", "methods_and_checks": ["Slab DFT in our DFT code, on the lowest flat and heaped clusters that a search with learned potentials and DFT found. Each semilocal method relaxed those, and any hybrid's or VASP's values are single points. A positive binding is a gain. One that breaks or much stretches a bond of the slab counts as reacted, and is used only where no other was found, or where most clusters react. A cluster is heaped if an atom sits on top of others, or stands over 1.2 Å above one and clearly further from the slab, so an upright one counts. Any other is called flat, and can be tilted, puckered or even three-dimensional. Either may be a saddle. This method missed our own marks against measurements. In r²SCAN+rVV10, dimers' binding on metals had a median error of 47% (0.09 eV; always guessing the measured median gives 34%), too strong in 6 of 14, with the right sign in 10 of 11 changes over 0.1 eV. Lone atoms' binding, nearly all on metals, had a median error of 26% (0.53 eV; always guessing the measured median gives 15%), too strong in 21 of 26, with the right sign in 48 of 62 changes over 0.1 eV. Whether the flat cluster of six is the lower gave the observed wetting in 50 of 59 pairs, and wrongly said 'wets' in 9 and 'does not wet' in 0, while guessing that metals alone are wetted gets 50. No nitride, silica or passivated face was among these. The search can miss a form's lowest cluster, and the slab, its mesh or a sheet's cell can be too small. A search of twice the effort from another seed, on 25 random pairs whose surface mostly stays intact, ended over 0.1 eV lower for 8 of 129 structures and as much higher for 1 (by at most 1.2 eV, or 11% of that one's binding against free atoms). It found 6 forms that the first hadn't, and missed 3. With a denser mesh (and a metal one layer thicker) or a wider sheet, the binding per atom of 12 clusters of four against free atoms moved by at most 0.09 eV (2%). Heaped less flat moved by at most 0.11 eV (10% of its mean size), but for one case whose new search missed the lowest heap, by 2.0 eV."], "members": [{"member": "2 atoms", "note": "Its own record lists doubts.", "r²SCAN+rVV10": 0.64, "PBEsol": 0.54, "rev-vdW-DF2": 0.52, "HSE06+D3(BJ)": 0.78}, {"member": "3 atoms", "note": "Its own record lists doubts.", "r²SCAN+rVV10": 1.12, "PBEsol": 1.03, "rev-vdW-DF2": 1.0}, {"member": "4 atoms", "note": "Its own record lists doubts.", "r²SCAN+rVV10": -0.41, "PBEsol": -0.61, "rev-vdW-DF2": -0.5, "HSE06+D3(BJ)": -0.13}, {"member": "5 atoms", "note": "Its own record lists doubts.", "r²SCAN+rVV10": -0.68, "PBEsol": -0.91, "rev-vdW-DF2": -0.74}, {"member": "6 atoms", "note": "Its own record lists doubts.", "r²SCAN+rVV10": -0.91, "PBEsol": -1.05, "rev-vdW-DF2": -0.96, "HSE06+D3(BJ)": -0.76}], "agreement": {"margin": 0.05, "all methods": {"on_each_member's_sign": {"agree": 5, "disagree": 0}, "on_each_pair's_order": {"agree": 10, "disagree": 0}}, "PBEsol against r²SCAN+rVV10": {"on_each_member's_sign": {"agree": 5, "disagree": 0}, "on_each_pair's_order": {"agree": 10, "disagree": 0}, "mean_difference": -0.152, "mean_absolute_difference_as_percent_of_the_mean_size": 20.2, "mean_absolute_difference_in_changes_between_members_as_percent_of_their_mean_size": 7.1}, "rev-vdW-DF2 against r²SCAN+rVV10": {"on_each_member's_sign": {"agree": 5, "disagree": 0}, "on_each_pair's_order": {"agree": 10, "disagree": 0}, "mean_difference": -0.088, "mean_absolute_difference_as_percent_of_the_mean_size": 11.7, "mean_absolute_difference_in_changes_between_members_as_percent_of_their_mean_size": 3.7}, "HSE06+D3(BJ) against r²SCAN+rVV10": {"on_each_member's_sign": {"agree": 3, "disagree": 0}, "on_each_pair's_order": {"agree": 3, "disagree": 0}, "mean_difference": 0.19, "mean_absolute_difference_as_percent_of_the_mean_size": 29.1, "mean_absolute_difference_in_changes_between_members_as_percent_of_their_mean_size": 9.0}}}, {"quantity": "binding of the last atom, against a lone adatom, in eV", "methods_and_checks": ["Slab DFT in our DFT code, on the lowest flat and heaped clusters that a search with learned potentials and DFT found. Each semilocal method relaxed those, and any hybrid's or VASP's values are single points. A positive binding is a gain. One that breaks or much stretches a bond of the slab counts as reacted, and is used only where no other was found, or where most clusters react. A cluster is heaped if an atom sits on top of others, or stands over 1.2 Å above one and clearly further from the slab, so an upright one counts. Any other is called flat, and can be tilted, puckered or even three-dimensional. Either may be a saddle. This method missed our own marks against measurements. In r²SCAN+rVV10, dimers' binding on metals had a median error of 47% (0.09 eV; always guessing the measured median gives 34%), too strong in 6 of 14, with the right sign in 10 of 11 changes over 0.1 eV. Lone atoms' binding, nearly all on metals, had a median error of 26% (0.53 eV; always guessing the measured median gives 15%), too strong in 21 of 26, with the right sign in 48 of 62 changes over 0.1 eV. Whether the flat cluster of six is the lower gave the observed wetting in 50 of 59 pairs, and wrongly said 'wets' in 9 and 'does not wet' in 0, while guessing that metals alone are wetted gets 50. No nitride, silica or passivated face was among these. The search can miss a form's lowest cluster, and the slab, its mesh or a sheet's cell can be too small. A search of twice the effort from another seed, on 25 random pairs whose surface mostly stays intact, ended over 0.1 eV lower for 8 of 129 structures and as much higher for 1 (by at most 1.2 eV, or 11% of that one's binding against free atoms). It found 6 forms that the first hadn't, and missed 3. With a denser mesh (and a metal one layer thicker) or a wider sheet, the binding per atom of 12 clusters of four against free atoms moved by at most 0.09 eV (2%). Heaped less flat moved by at most 0.11 eV (10% of its mean size), but for one case whose new search missed the lowest heap, by 2.0 eV."], "members": [{"member": "2 atoms", "note": "Its own record lists doubts.", "r²SCAN+rVV10": 1.34, "PBEsol": 1.08, "rev-vdW-DF2": 1.11, "HSE06+D3(BJ)": 2.69}, {"member": "3 atoms", "note": "Its own record lists doubts.", "r²SCAN+rVV10": 1.93, "PBEsol": 1.96, "rev-vdW-DF2": 1.77}, {"member": "4 atoms", "note": "Its own record lists doubts.", "r²SCAN+rVV10": 1.4, "PBEsol": 1.35, "rev-vdW-DF2": 1.21}, {"member": "5 atoms", "note": "Its own record lists doubts.", "r²SCAN+rVV10": 1.3, "PBEsol": 1.34, "rev-vdW-DF2": 1.24}, {"member": "6 atoms", "note": "Its own record lists doubts.", "r²SCAN+rVV10": 1.18, "PBEsol": 0.95, "rev-vdW-DF2": 0.9}], "agreement": {"margin": 0.05, "all methods": {"on_each_member's_sign": {"agree": 5, "disagree": 0}, "on_each_pair's_order": {"agree": 8, "disagree": 0, "too_close_to_tell": 2}}, "PBEsol against r²SCAN+rVV10": {"on_each_member's_sign": {"agree": 5, "disagree": 0}, "on_each_pair's_order": {"agree": 8, "disagree": 0, "too_close_to_tell": 2}, "mean_difference": -0.094, "mean_absolute_difference_as_percent_of_the_mean_size": 8.5, "mean_absolute_difference_in_changes_between_members_as_percent_of_their_mean_size": 53.8}, "rev-vdW-DF2 against r²SCAN+rVV10": {"on_each_member's_sign": {"agree": 5, "disagree": 0}, "on_each_pair's_order": {"agree": 8, "disagree": 0, "too_close_to_tell": 2}, "mean_difference": -0.184, "mean_absolute_difference_as_percent_of_the_mean_size": 12.9, "mean_absolute_difference_in_changes_between_members_as_percent_of_their_mean_size": 31.9}}}]}